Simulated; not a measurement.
{"series": "Wet etching by F⁻ with NH₄⁺, with 3 further water molecules: Si(OH)₃ bound to a bridging C", "what_changes": "the group that leaves", "about": "These values are gathered from the members' own records, and the series may have further members that aren't given here. A pair of members is compared in the methods that have both. The methods disagree on it if two put it in opposite orders, each by more than any stated margin, and it's otherwise too close to tell if one is within that margin. Signs are counted likewise. A percentage is null where the mean size is within the margin. Agreement between methods doesn't show that they're right.", "quantities": [{"quantity": "the free-energy barrier at 25 °C, in kJ/mol, as the largest rise from the separate reactants, their complex or an intermediate", "methods_and_checks": ["Each cluster is a free molecule, whose name gives the bond that breaks after a dash, or as atoms 1 and 2 of its SMILES, and one step's rate isn't a film's etch rate. The functionals' values are def2-TZVPD single points by PySCF 2.15.1, in SMD water unless another continuum is named, on B3LYP-D4's structures, which a learned potential proposed, and with B3LYP-D4's vibrations. Any CCSD(T) is Psi4 1.11's DLPNO, with MP2's correction to the basis limit and ωB97M-V's solvation. The separate reactants are the cluster alone, and the etchant with its waters, each at 1 mol/L but for water, which is pure. Every method's barrier is along the path whose top is the lowest found by ωB97M-V, though it may start from a minimum beside that path, and every method's highest free energy is on that same path, which needn't be the lowest by the other methods. These calculations missed their check against measurements. ωB97M-V's barriers are 13 kJ/mol (17%) off on average for molecules in water, and order 49 of 53 clearly different pairs rightly, but its differences are about as far off as the measured ones are large. Against films' etch rates it's 27 kJ/mol (30%) off for Si, Ge and their compounds, and 44 (54%) too low for metals' oxides. It orders only 24 of 35 clear pairs of films rightly, and wrongly makes nitride faster than silica in dilute HF, and Ge slower than Si in H₂O₂.", "The etchant's parts start together, and the cost of bringing them together from a dilute bath is left out."], "members": [{"member": "Si(OH)₃–CH₃", "note": "Associative. Its zero leaves out the coming together of F⁻ and NH₄⁺ from a dilute bath, whose free energy is −6 kJ/mol by ωB97M-V at 1 mol/L, from three waters round each.", "ωB97M-V": 176.0, "PBE0-D3(BJ)": 171.0, "r²SCAN-D4": 159.3, "LC-ωPBE-D3(BJ)": 188.7, "CCSD(T)": 180.6, "ωB97M-V in C-PCM": 167.5}, {"member": "Si(OH)₃–CH₂SiH₃", "note": "Associative. Its zero leaves out the coming together of F⁻ and NH₄⁺ from a dilute bath, whose free energy is −6 kJ/mol by ωB97M-V at 1 mol/L, from three waters round each.", "ωB97M-V": 148.9, "PBE0-D3(BJ)": 143.8, "r²SCAN-D4": 138.2, "LC-ωPBE-D3(BJ)": 167.6, "ωB97M-V in C-PCM": 139.3}], "agreement": {"margin": 4.0, "all methods": {"on_each_member's_sign": {"agree": 2, "disagree": 0}, "on_each_pair's_order": {"agree": 1, "disagree": 0}}, "PBE0-D3(BJ) against ωB97M-V": {"on_each_member's_sign": {"agree": 2, "disagree": 0}, "on_each_pair's_order": {"agree": 1, "disagree": 0}, "mean_difference": -5.05, "mean_absolute_difference_as_percent_of_the_mean_size": 3.1, "mean_absolute_difference_in_changes_between_members_as_percent_of_their_mean_size": 0.4}, "r²SCAN-D4 against ωB97M-V": {"on_each_member's_sign": {"agree": 2, "disagree": 0}, "on_each_pair's_order": {"agree": 1, "disagree": 0}, "mean_difference": -13.7, "mean_absolute_difference_as_percent_of_the_mean_size": 8.4, "mean_absolute_difference_in_changes_between_members_as_percent_of_their_mean_size": 22.1}, "LC-ωPBE-D3(BJ) against ωB97M-V": {"on_each_member's_sign": {"agree": 2, "disagree": 0}, "on_each_pair's_order": {"agree": 1, "disagree": 0}, "mean_difference": 15.7, "mean_absolute_difference_as_percent_of_the_mean_size": 9.7, "mean_absolute_difference_in_changes_between_members_as_percent_of_their_mean_size": 22.1}, "ωB97M-V in C-PCM against ωB97M-V": {"on_each_member's_sign": {"agree": 2, "disagree": 0}, "on_each_pair's_order": {"agree": 1, "disagree": 0}, "mean_difference": -9.05, "mean_absolute_difference_as_percent_of_the_mean_size": 5.6, "mean_absolute_difference_in_changes_between_members_as_percent_of_their_mean_size": 4.1}}}, {"quantity": "the path's highest free energy above the separate reactants at 25 °C, in kJ/mol", "methods_and_checks": ["Each cluster is a free molecule, whose name gives the bond that breaks after a dash, or as atoms 1 and 2 of its SMILES, and one step's rate isn't a film's etch rate. The functionals' values are def2-TZVPD single points by PySCF 2.15.1, in SMD water unless another continuum is named, on B3LYP-D4's structures, which a learned potential proposed, and with B3LYP-D4's vibrations. Any CCSD(T) is Psi4 1.11's DLPNO, with MP2's correction to the basis limit and ωB97M-V's solvation. The separate reactants are the cluster alone, and the etchant with its waters, each at 1 mol/L but for water, which is pure. Every method's barrier is along the path whose top is the lowest found by ωB97M-V, though it may start from a minimum beside that path, and every method's highest free energy is on that same path, which needn't be the lowest by the other methods. These calculations missed their check against measurements. ωB97M-V's barriers are 13 kJ/mol (17%) off on average for molecules in water, and order 49 of 53 clearly different pairs rightly, but its differences are about as far off as the measured ones are large. Against films' etch rates it's 27 kJ/mol (30%) off for Si, Ge and their compounds, and 44 (54%) too low for metals' oxides. It orders only 24 of 35 clear pairs of films rightly, and wrongly makes nitride faster than silica in dilute HF, and Ge slower than Si in H₂O₂.", "The etchant's parts start together, and the cost of bringing them together from a dilute bath is left out."], "members": [{"member": "Si(OH)₃–CH₃", "ωB97M-V": 176.0, "PBE0-D3(BJ)": 171.0, "r²SCAN-D4": 159.3, "LC-ωPBE-D3(BJ)": 188.7, "CCSD(T)": 180.6, "ωB97M-V in C-PCM": 167.5}, {"member": "Si(OH)₃–CH₂SiH₃", "ωB97M-V": 148.9, "PBE0-D3(BJ)": 143.8, "r²SCAN-D4": 138.2, "LC-ωPBE-D3(BJ)": 167.6, "ωB97M-V in C-PCM": 139.3}], "agreement": {"margin": 4.0, "all methods": {"on_each_member's_sign": {"agree": 2, "disagree": 0}, "on_each_pair's_order": {"agree": 1, "disagree": 0}}, "PBE0-D3(BJ) against ωB97M-V": {"on_each_member's_sign": {"agree": 2, "disagree": 0}, "on_each_pair's_order": {"agree": 1, "disagree": 0}, "mean_difference": -5.05, "mean_absolute_difference_as_percent_of_the_mean_size": 3.1, "mean_absolute_difference_in_changes_between_members_as_percent_of_their_mean_size": 0.4}, "r²SCAN-D4 against ωB97M-V": {"on_each_member's_sign": {"agree": 2, "disagree": 0}, "on_each_pair's_order": {"agree": 1, "disagree": 0}, "mean_difference": -13.7, "mean_absolute_difference_as_percent_of_the_mean_size": 8.4, "mean_absolute_difference_in_changes_between_members_as_percent_of_their_mean_size": 22.1}, "LC-ωPBE-D3(BJ) against ωB97M-V": {"on_each_member's_sign": {"agree": 2, "disagree": 0}, "on_each_pair's_order": {"agree": 1, "disagree": 0}, "mean_difference": 15.7, "mean_absolute_difference_as_percent_of_the_mean_size": 9.7, "mean_absolute_difference_in_changes_between_members_as_percent_of_their_mean_size": 22.1}, "ωB97M-V in C-PCM against ωB97M-V": {"on_each_member's_sign": {"agree": 2, "disagree": 0}, "on_each_pair's_order": {"agree": 1, "disagree": 0}, "mean_difference": -9.05, "mean_absolute_difference_as_percent_of_the_mean_size": 5.6, "mean_absolute_difference_in_changes_between_members_as_percent_of_their_mean_size": 4.1}}}]}